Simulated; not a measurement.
{"material": "Fm-3m Cu(100) on P4mm PbTiO₃(100)", "family": "metals on semiconductors and insulators", "design": {"substrate": "PbTiO3", "film": "Cu", "fit": 1}, "method": "One abrupt interface between two stoichiometric slabs in vacuum, at 0 K, with the film strained to the substrate. Indices are on the axes of each space group's standard setting. Each crystal was relaxed beforehand in r²SCAN+rVV10 in VASP. The learned potential PET-MAD ranked its faces and endings, and with D3 chose the arrangement, and but for magnetic metals and some other magnets set the film's thinning and inner displacements and each slab's far face, which DFT holds as they are. r²SCAN+rVV10 in our DFT code (PAW, 480 eV, dipole correction) relaxed up to 6 Å on each side of the interface, and the same atoms of each slab alone, for up to three pairs of endings. The values are those of the pair with the highest work of separation less the cost of its two cuts, which is the potential's less what the bare slabs gain in DFT. Band edges are those of the unstrained bulk crystals in HSE06, plus any spin–orbit shift from r²SCAN in VASP, lined up by the atoms' potentials in each slab's middle, and followed to the interface along any field there.", "check_against_measurements": {"summary": "The barriers were compared with published measurements on 249 pairs, whatever face was measured and with a pair's two barriers related by its measured gap, and were 0.45 eV off for electrons and 0.53 for holes (root mean square), with the largest misses on wide gaps. Their differences between two substrates under one metal beat predicting none, though for electrons only narrowly without the gaps of over 5 eV, but those between two metals on one substrate didn't: they were 0.44 eV off against 0.38, though 70% of those measured at 0.2 eV or more had the right sign. The works were compared with those of 62 pairs, mostly from liquid drops on ceramics or glass and then raised by 28% (the median by which the solid metals' calculated surface energies exceed their liquids' measured surface tensions), and were 0.76 J/m² too high on average, most of all on nitrides, SiC and diamond, and their differences were worse than predicting none (1.04 against 0.54 J/m²). The dipole is unchecked. Where two metals' barriers were calculated to differ by 0.65 eV or more, the measured difference was typically a third of that, so a ranking of metals is the calculation's, and may not hold in real contacts. The 25 electron barriers that were calculated at 0.6 eV or less, with 1.5 eV or more for holes, were 0.5 eV too low on average. About a fifth of the library was added after this comparison: most of its magnets, ordered alloys and semimetals, every crystal of over 24 atoms, and those with Pr, Nd or a noble gas. Eleven electron barriers with those metals, seven of them Cr's, were then 0.77 eV off, or 0.43 without Cr on BN, which was 2.2 eV too low. Three more were stopped unfinished.", "properties": {"electron barrier": {"bar": "missed, with an error in a change of substrate of 0.63 eV, against a bar of 0.40 and 1.31 for predicting no change", "least_change_taken_as_resolved": "0.65 eV"}, "hole barrier": {"bar": "missed, with an error in a change of substrate of 0.80 eV, against a bar of 0.40 and 1.71 for predicting no change", "least_change_taken_as_resolved": "0.8 eV"}}, "failed": {"a barrier's change between two metals on one substrate": "an error of 0.44 eV, against a bar of 0.40 and 0.38 for predicting no change", "work of separation": "an error in a change of 1.04 J/m², against a bar of 0.45 and 0.54 for predicting no change"}}, "warnings": ["Nothing tests whether the two crystals would react, or whether this interface could be grown. Other faces, endings or oxygen contents can give very different values."], "caution": "Some of these results are doubtful; see the notes after them.", "substrate": {"formula": "PbTiO3", "space_group": "P4mm", "lattice_lengths_A": [3.895, 3.895, 4.133], "face": "(100)", "cells_in_the_ending": 1, "outer_planes_before_relaxing": "TiO₂, PbO at 1.9 Å", "hse06_gap_eV": 2.86, "r2scan_rvv10_gap_without_spin_orbit_coupling_eV": 2.0, "spin_orbit_coupling_included": true, "bare_ionisation_energy_eV": 6.13, "bare_electron_affinity_eV": 3.27}, "film": {"formula": "Cu", "space_group": "Fm-3m", "lattice_lengths_A": [3.569, 3.569, 3.569], "face": "(100)", "cells_in_the_ending": 1, "outer_planes_before_relaxing": "Cu, Cu at 1.8 Å", "note": "The lattice lengths are the unstrained crystal's, and the bare levels the strained film's.", "bare_work_function_eV": 4.61}, "fit": "5 cells of Cu(100) on 2 of PbTiO₃(100), with [031] along [011], in 32.2 Å² and 85 atoms; the film is strained by +3.6% and −2.4% in the plane and −0.6% along its normal", "values": {"electron_barrier_eV": 0.42, "hole_barrier_eV": 2.44, "work_of_separation_J_per_m2": 1.35, "shortest_distance_across_A": 2.04, "interface_dipole_eV": 0.92}, "standard_errors": {"electron_barrier_eV": 0.2, "hole_barrier_eV": 0.2, "interface_dipole_eV": 0.2}, "definitions": {"electron_barrier_eV": "The substrate's conduction edge less the Fermi level.", "hole_barrier_eV": "The Fermi level less the substrate's valence edge.", "work_of_separation_J_per_m2": "The energy to part the interface into two relaxed slabs, with the film still strained.", "shortest_distance_across_A": "The shortest distance between an atom of the substrate and one of the film.", "interface_dipole_eV": "How far joining raises the film's levels against the substrate's, from where a common vacuum level puts them.", "standard_errors": "Rough allowances for tied endings, a field in a slab, charge in r²SCAN's bands or a semimetal's gap on the k-mesh. They aren't statistical, and leave out the method's own error."}, "search": ["the learned potential PET-MAD, with D3's dispersion, relaxed 32 placings of 2 pairs of endings, and has a work of separation of 1.56 J/m² for this one", "PbTiO₃ ends, before relaxing and in one cell of its face, in TiO₂, PbO at 1.9 Å"], "other_endings": ["in the same DFT with PbTiO₃ ending in PbO, TiO₂ at 1.9 Å, which ranks 0.45 J/m² behind: electron barrier 0.85 eV, hole barrier 2.01 eV, dipole +1.44 eV and work of separation 0.90 J/m² (its joined cell's furthest atom, of O, moved 0.35 Å)"], "bonding": "shortest distance across 2.04 Å (Cu–O, the film's atom first); contacts within 1.17 times their covalent radii and 0.7 Å of both atoms' shortest: Cu–O 12.4 per nm² at 2.04–2.08 Å, Cu–Ti 6.2 per nm² at 2.52–2.77 Å", "structure": {"cell_A": [[3.895, 4.133, 0.0], [-3.895, 4.133, 0.0], [0.0, 0.0, 43.2]], "symbols": "Pb O Ti O O Pb O Ti O O Pb O Ti O O Pb O Ti O O Pb O Ti O O Pb O Ti O O Pb O Ti O O Pb O Ti O O Pb O Ti O O Pb O Ti O O Cu Cu Cu Cu Cu Cu Cu Cu Cu Cu Cu Cu Cu Cu Cu Cu Cu Cu Cu Cu Cu Cu Cu Cu Cu Cu Cu Cu Cu Cu Cu Cu Cu Cu Cu", "substrate_atoms": 50, "positions_from_the_learned_potential_A": [[0.01, 8.09, 6.6], [1.95, 2.58, 6.59], [1.95, 2.21, 8.44], [-1.95, 4.57, 8.45], [-0.0, 2.58, 8.47], [0.01, 8.25, 10.47], [1.94, 2.56, 10.44], [1.95, 2.23, 12.38], [-1.95, 4.58, 12.38], [0.0, 2.54, 12.38], [-0.0, 0.02, 14.33], [1.95, 2.54, 14.33], [1.95, 2.23, 16.27], [-1.95, 4.58, 16.27], [0.0, 2.54, 16.27], [-0.0, 0.02, 18.22], [1.95, 2.54, 18.22], [1.95, 2.24, 20.14], [-1.94, 4.59, 20.18], [-0.0, 2.53, 20.17], [0.03, 0.07, 22.13], [1.96, 2.53, 22.1], [1.97, 2.27, 23.97], [-1.67, 4.62, 24.07], [0.0, 2.22, 24.1], [0.01, 3.96, 6.6], [-1.95, 2.58, 6.59], [-1.94, 2.21, 8.44], [1.94, 4.57, 8.45], [-0.0, 6.71, 8.47], [0.01, 4.12, 10.47], [-1.95, 2.56, 10.44], [-1.95, 2.23, 12.38], [1.95, 4.58, 12.38], [-0.0, 6.68, 12.38], [-0.0, 4.15, 14.33], [-1.95, 2.54, 14.33], [-1.95, 2.23, 16.27], [1.95, 4.58, 16.27], [-0.0, 6.68, 16.27], [-0.0, 4.15, 18.22], [-1.95, 2.54, 18.22], [-1.95, 2.23, 20.14], [1.94, 4.59, 20.18], [0.0, 6.69, 20.18], [-0.03, 4.2, 22.12], [-1.96, 2.55, 22.14], [-1.97, 2.2, 24.02], [1.68, 4.54, 24.05], [0.0, 6.89, 24.1], [0.38, 1.62, 36.61], [-2.74, 4.1, 34.9], [0.38, 1.62, 33.13], [-2.74, 4.1, 31.39], [0.37, 1.65, 29.65], [-2.76, 4.2, 27.92], [0.28, 1.72, 26.08], [-1.18, 4.93, 36.61], [-0.4, 3.27, 34.9], [-1.18, 4.93, 33.13], [-0.4, 3.28, 31.39], [-1.2, 4.93, 29.68], [-0.31, 3.34, 27.92], [-1.26, 4.78, 26.07], [-0.4, 7.41, 36.61], [0.38, 5.75, 34.9], [-0.4, 7.41, 33.13], [0.38, 5.76, 31.39], [-0.4, 7.38, 29.65], [0.29, 5.69, 27.91], [-0.31, 7.32, 26.06], [-1.96, 2.45, 36.61], [2.71, 4.93, 34.9], [-1.96, 2.45, 33.13], [2.71, 4.93, 31.39], [-1.96, 2.45, 29.59], [2.73, 4.83, 27.91], [-1.96, 2.45, 26.54], [1.16, 4.1, 36.61], [1.93, 2.45, 34.9], [1.15, 4.1, 33.13], [1.93, 2.45, 31.39], [1.18, 4.11, 29.68], [1.94, 2.45, 27.8], [1.26, 4.2, 26.04]], "relaxed_positions_A": [[0.01, 8.09, 6.6], [1.95, 2.58, 6.59], [1.95, 2.21, 8.44], [-1.95, 4.57, 8.45], [-0.0, 2.58, 8.47], [0.01, 8.25, 10.47], [1.94, 2.56, 10.44], [1.95, 2.23, 12.38], [-1.95, 4.58, 12.38], [0.0, 2.54, 12.38], [0.0, 0.02, 14.33], [1.95, 2.54, 14.33], [1.95, 2.23, 16.27], [-1.95, 4.58, 16.27], [0.0, 2.54, 16.27], [0.0, 0.02, 18.22], [1.95, 2.54, 18.22], [1.95, 2.24, 20.14], [-1.94, 4.59, 20.17], [-0.0, 2.53, 20.16], [0.03, 0.06, 22.15], [1.96, 2.53, 22.1], [1.97, 2.26, 23.97], [-1.65, 4.61, 24.1], [0.0, 2.18, 24.08], [0.01, 3.96, 6.6], [-1.95, 2.58, 6.59], [-1.94, 2.21, 8.44], [1.94, 4.57, 8.45], [-0.0, 6.71, 8.47], [0.01, 4.12, 10.47], [-1.95, 2.56, 10.44], [-1.95, 2.23, 12.38], [1.95, 4.58, 12.38], [0.0, 6.68, 12.38], [0.0, 4.15, 14.33], [-1.95, 2.54, 14.33], [-1.95, 2.23, 16.27], [1.95, 4.58, 16.27], [0.0, 6.68, 16.27], [0.0, 4.15, 18.22], [-1.95, 2.54, 18.22], [-1.95, 2.23, 20.16], [1.94, 4.59, 20.17], [0.0, 6.69, 20.16], [-0.03, 4.19, 22.14], [-1.96, 2.55, 22.14], [-1.96, 2.18, 24.04], [1.66, 4.52, 24.07], [-0.01, 6.88, 24.11], [0.38, 1.61, 36.68], [-2.74, 4.09, 34.97], [0.38, 1.62, 33.2], [-2.74, 4.1, 31.46], [0.38, 1.64, 29.7], [-2.77, 4.18, 27.95], [0.28, 1.73, 26.1], [-1.18, 4.92, 36.68], [-0.4, 3.27, 34.97], [-1.18, 4.92, 33.2], [-0.4, 3.27, 31.46], [-1.2, 4.92, 29.72], [-0.32, 3.33, 27.95], [-1.26, 4.77, 26.09], [-0.4, 7.4, 36.68], [0.38, 5.75, 34.97], [-0.4, 7.4, 33.2], [0.38, 5.75, 31.46], [-0.4, 7.37, 29.69], [0.3, 5.68, 27.94], [-0.31, 7.31, 26.08], [-1.96, 2.44, 36.68], [2.71, 4.92, 34.97], [-1.96, 2.44, 33.2], [2.71, 4.92, 31.46], [-1.96, 2.44, 29.65], [2.74, 4.84, 27.94], [-1.97, 2.45, 26.54], [1.16, 4.09, 36.68], [1.93, 2.44, 34.97], [1.16, 4.1, 33.2], [1.94, 2.44, 31.46], [1.18, 4.1, 29.72], [1.94, 2.44, 27.81], [1.26, 4.19, 26.07]], "largest_force_eV_per_A": 0.018}, "notes_on_the_results": {"known_limit": "Against measurements of liquid metals on crystals with a gap, this method's works of separation did worse than predicting no change. They are those of ideal, clean faces, and can be many times the measured ones, above all on diamond, SiC and nitrides. ", "warnings": ["The Fermi level has reached r²SCAN's own conduction band, whose carriers hold it back, so the barriers are less sure. The edges are read just behind the relaxed atoms."]}, "run_times": ["structure search with the learned potential PET-MAD and D3 (85 atoms): 204 s on 16 vCPUs (AMD EPYC).", "r²SCAN+rVV10 potentials and edges of a bulk crystal in our DFT code (5 atoms): 4 s on 16 vCPUs (AMD EPYC).", "HSE06 band edges of a bulk crystal in our DFT code (5 atoms): 10 s on 16 vCPUs (AMD EPYC).", "r²SCAN+rVV10 relaxation of a slab in our DFT code, 5 runs (35 to 85 atoms): 34 to 1,982 s each on 16 vCPUs (AMD EPYC, Intel Xeon).", "r²SCAN+rVV10 single point of a slab in our DFT code, 5 runs (35 to 85 atoms): 60 to 445 s each on 16 vCPUs (AMD EPYC, Intel Xeon)."]}